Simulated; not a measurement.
{"formula": "AgInGeTe4", "space_group": "I-4", "property": "Seebeck coefficient against doping and temperature", "of": {"carriers": "holes"}, "method": {"name": "Boltzmann equation at a constant relaxation time, on HSE06's bands with spin–orbit coupling, as our own script fitted them to its levels and r²SCAN's", "program": "The DFT code and BoltzTraP2 26.3.1", "known_error": "In our tests on 16 doped crystals with gaps under 1 eV in r²SCAN, it missed 66 measured coefficients by 20 μV/K in the median, and nine in ten by under 70."}, "notes": ["BoltzTraP2 interpolated the bands from 245 k-points that symmetry leaves distinct, and misses further points near the edges by about 1 meV.", "Each mass is that of one parabolic band with as many holes and the same conductivity or Seebeck coefficient.", "The values without an axis are for grains of all orientations side by side.", "While one sign of carrier conducts, the coefficient depends on how the relaxation time changes with energy, and not on its length. The second set of values has scattering in proportion to the density of states, which in doped crystals missed measurements by more, nearly always falling short, and sometimes had the wrong sign.", "Doping only moves the Fermi level in the static crystal's bands, which is crude at 10²¹ per cm³. Phonon drag and polarons are left out, and whether the crystal can be so doped or so heated isn't calculated.", "The remaining notes are on the crystal's structure and ground state.", "r²SCAN+rVV10 puts Cu's and Ag's filled d levels too high, so such a compound's gap is typically 0.6 to 1.1 eV too narrow, and can close.", "With spin–orbit coupling a gap in r²SCAN+rVV10 is usually too narrow, so it needn't be nearer the real one than the gap without."], "caution": "Some of these results are doubtful; see the notes after them.", "values": {"net_doping_per_cm3": [1e+18, 1e+19, 1e+20, 1e+21], "seebeck_coefficient_microvolt_per_K": {"300 K": [409, 233, 103, 33], "600 K": [545, 351, 178, 66], "900 K": [609, 420, 235, 94]}, "seebeck_coefficient_with_scattering_by_density_of_states_microvolt_per_K": {"300 K": [289, 122, 54, 6], "600 K": [432, 243, 102, 14], "900 K": [507, 318, 147, 26]}, "seebeck_coefficient_by_axis_microvolt_per_K": {"a": {"300 K": [400, 226, 101, 34], "600 K": [541, 347, 178, 66], "900 K": [608, 419, 234, 93]}, "c": {"300 K": [432, 250, 105, 33], "600 K": [553, 358, 180, 66], "900 K": [611, 423, 236, 97]}}, "conductivity_over_relaxation_time_1e18_per_ohm_m_s": {"300 K": [0.066, 0.61, 5.2, 41], "600 K": [0.054, 0.53, 5.0, 40], "900 K": [0.049, 0.48, 4.6, 37]}, "conductivity_over_relaxation_time_by_axis_1e18_per_ohm_m_s": {"a": {"300 K": [0.071, 0.64, 5.2, 42], "600 K": [0.055, 0.54, 5.0, 40], "900 K": [0.049, 0.49, 4.6, 38]}, "c": {"300 K": [0.056, 0.55, 5.2, 40], "600 K": [0.052, 0.52, 5.0, 39], "900 K": [0.048, 0.48, 4.6, 37]}}, "undoped_seebeck_coefficient_microvolt_per_K": {"600 K": 93, "900 K": 104}, "undoped_seebeck_coefficient_with_scattering_by_density_of_states_microvolt_per_K": {"600 K": 258, "900 K": 225}, "undoped_seebeck_coefficient_by_axis_microvolt_per_K": {"a": {"600 K": 161, "900 K": 130}, "c": {"600 K": -29, "900 K": 56}}, "undoped_conductivity_over_relaxation_time_1e18_per_ohm_m_s": {"600 K": 8.9e-05, "900 K": 0.0067}, "undoped_conductivity_over_relaxation_time_by_axis_1e18_per_ohm_m_s": {"a": {"600 K": 8.6e-05, "900 K": 0.0065}, "c": {"600 K": 9.5e-05, "900 K": 0.007}}, "undoped_carriers_of_each_sign_per_cm3": {"600 K": 910000000000000.0, "900 K": 7.9e+16}, "fermi_level_below_the_valence_band_top_eV": {"300 K": [-0.05, 0.02, 0.12, 0.39], "600 K": [-0.18, -0.06, 0.09, 0.37], "900 K": [-0.33, -0.15, 0.05, 0.35]}, "conductivity_mass_in_electron_masses": {"300 K": [0.43, 0.46, 0.54, 0.68], "600 K": [0.52, 0.53, 0.57, 0.71], "900 K": [0.58, 0.58, 0.61, 0.75]}, "seebeck_mass_in_electron_masses": {"300 K": [0.52, 0.59, 0.8, 1.1], "600 K": [0.74, 0.76, 0.86, 1.1], "900 K": [0.87, 0.88, 0.93, 1.1]}, "highest_power_factor_over_relaxation_time_1e10_W_per_m_K2_s": {"300 K": 5.5, "600 K": 18, "900 K": 35}, "doping_at_that_power_factor_per_cm3": {"300 K": 1e+20, "600 K": 4e+20, "900 K": 6e+20}, "seebeck_coefficient_at_that_power_factor_microvolt_per_K": {"300 K": 101, "600 K": 96, "900 K": 123}, "with_a_coefficient_of_at_least_100_microvolt_per_K": {"highest_power_factor_over_relaxation_time_1e10_W_per_m_K2_s": {"600 K": 18}, "doping_at_that_power_factor_per_cm3": {"600 K": 4e+20}, "seebeck_coefficient_at_that_power_factor_microvolt_per_K": {"600 K": 101}}, "gap_of_these_bands_eV": 1.1}, "structure": {"cell": {"a": 6.145, "c": 11.901}, "sites": [["Ag", "2a", 0, 0, 0], ["In", "2c", 0, 0.5, 0.25], ["Ge", "2b", 0, 0, 0.5], ["Te", "8g", 0.2054, 0.2677, 0.6329]], "relaxed_in": "r²SCAN+rVV10", "starting_structure": "a guess, made by putting other elements into another crystal's structure, and relaxing or resizing it with learned potentials"}, "ground_state": {"method": "r²SCAN+rVV10", "program": "dft", "energy_above_hull_meV_per_atom": 0, "magnetic_order": "none"}, "notes_on_the_results": {"notes": ["The bands are r²SCAN's, corrected by a fit to HSE06's own levels at 39 k-points. Near the edges the fit misses a point that is left out of it by about 7 meV, on average.", "The bands have a gap of 1.10 eV, against a gap of 0.72 eV in r²SCAN with spin–orbit coupling.", "Within 0.3 eV of their top, the valence bands have maxima at Γ (one valley) and at Γ (one valley, 0.07 eV lower).", "The undoped values hang on the gap, and the coefficient above all on the assumption that electrons and holes have the same relaxation time. At 600 and 900 K they hold only for a perfect crystal, since a real one's defects can outnumber so few carriers. At 600 K the coefficient can be tens of μV/K off, since the sums count no state over 18 kT from the Fermi level. At 300 K the gap is too wide for the sums to give them.", "The highest power factor is sought among the dopings of 10¹⁷ to 10²¹ per cm³ that give the coefficient the carriers' own sign, and leave the Fermi level within 0.5 eV of the gap. At 600 K its coefficient is under 100 μV/K in size, so the carriers' own conduction of heat would leave a poor thermoelectric."]}, "run_times": {"this_property": ["r²SCAN single point, 2 runs (7 atoms): 10 s (4×4×4 k-mesh) and 28 s (200 k-points) on 4 vCPUs (AMD EPYC).", "r²SCAN single point with band energies, 2 runs (7 atoms, 5×5×5 k-mesh): 14 s (bands at 6 k-points) and 27 s (bands at 87 k-points) on 4 vCPUs (AMD EPYC).", "r²SCAN+SOC single point with band energies, 5 runs (7 atoms, 75 k-points): from 12 s (bands at 11 k-points) to 40 s (bands at 111 k-points) on 16 vCPUs (AMD EPYC), summing to 1.9 min.", "r²SCAN+SOC single point with band energies (7 atoms, 75 k-points, bands at 5 k-points): 21 s on 4 vCPUs (AMD EPYC).", "Gaussian-process model of a hybrid's correction to the bands, 3 runs: 2 s each on 4 vCPUs (Intel Xeon), summing to 6 s.", "HSE06+SOC single point with band energies, 2 runs (7 atoms, 16 k-points, light settings): 1.7 min (bands at 15 k-points) and 1.9 min (bands at 19 k-points) on 16 vCPUs (AMD EPYC).", "BoltzTraP2, band interpolation and Boltzmann transport (7 atoms, 10 bands, 245 irreducible k-points): 15 s on 4 vCPUs (Intel Xeon).", "BoltzTraP2, band interpolation and search for valleys (7 atoms, 10 bands, 245 irreducible k-points): 11 s on 4 vCPUs (Intel Xeon).", "Together these used 97 vCPU-minutes."]}}